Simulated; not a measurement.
{"property": "migration barrier, by several methods", "host": "GaAs", "host_structure": "zinc-blende", "defect": "interstitial Br", "charge": 1, "unpaired_electrons": 0, "definition": "The highest point of the lowest path that was found on which the guest can travel without end in at least one direction, counted from the defect's lowest form (a form is a relaxed local minimum), at a fixed charge and spin. As for diffusion in equilibrium, the path needn't pass through that form, though a guest that starts there has to get out of it first. The guest may take a host atom's site while that atom stays beside it (within 3.3 Å for the lowest form, unless the path has a lower one, and about 4.7 Å on the way, or 0.3 Å more in the larger cell). It leaves out the energy to form the defect, and any trapping at others. That path is r²SCAN's, for travel in all three dimensions. A rough first look in r²SCAN tried the charges +1 and −1. This one was taken as the lowest of those over part of the gap. It needn't be the stable one at a given Fermi level.", "in_every_method": "The structures are r²SCAN's, in fixed supercells on the host's r²SCAN lattice, and the other methods' values are at those. A method shares the doubts of those that it builds on. There is no zero-point, thermal or spin–orbit term, and the two functionals have no added dispersion term. The values are for supercells with no spin polarisation, and a state with opposite moments on two parts of the defect can be lower. A charged cell has a uniform background, and no correction, which would nearly cancel in a barrier.", "check_against_measurements": "The measured barriers were of guests and vacancies, mostly in silicon, all under 2.1 eV, and none of a halogen. RPA+ and CCSD(T) came no nearer than r²SCAN. The search can miss a lower form or path, which no later method would mend, and a measured barrier can include trapping or be along a harder direction.", "methods": [{"method": "r²SCAN", "program": "dft", "how": "Plane-wave PAW DFT, on the host's r²SCAN lattice, with the supercell fixed and all atoms free. Forms were relaxed from many starts and joined by climbing-image elastic bands, in r²SCAN at 420 eV, in 64 sites with 2×2×2 k-points. The search then went on from its low forms and hops in 216 sites with one mean-value k-point. In all it took 52 relaxations and 32 bands in r²SCAN. r²SCAN's barrier is from single points on the deciding structures, at 520 eV with 2×2×2 k-points. Those runs were made earlier, and aren't among the times below.", "known_error": "It missed 20 measured barriers in covalent semiconductors by 0.11 eV on average (at worst 0.75 too low).", "barrier_eV": 1.13}, {"method": "HSE06", "program": "dft", "how": "r²SCAN's value, plus the change from r²SCAN to HSE06 in self-consistent single points, in 64 sites at 520 eV with 2×2×2 k-points.", "known_error": "It missed 20 measured barriers in covalent semiconductors by 0.14 eV on average (at worst 0.76 too low).", "barrier_eV": 1.16}, {"method": "RPA+ on r²SCAN's orbitals", "program": "dft", "how": "r²SCAN's value, plus the change from r²SCAN to exact exchange with random-phase correlation and a local short-range correction, evaluated once on r²SCAN's orbitals. That is for the whole cell of 64 sites at 500 eV, without the cores' correlation, at the one k-point (½, ½, 0).", "known_error": "It missed 19 measured barriers in covalent semiconductors by 0.11 eV on average (at worst 0.78 too low). Another k-point moved its change by up to 0.24 eV in a test with a small gap, and by 0.03 or less in four others.", "barrier_eV": 1.12, "each_run_with_its_scf": ["32.0 minutes on 32 vCPUs, with 25 GiB", "32.7 minutes on 32 vCPUs, with 25 GiB"]}, {"method": "RPA+ on HSE06's orbitals", "program": "dft", "how": "HSE06's value, plus the change from HSE06 to exact exchange with random-phase correlation and a local short-range correction, evaluated once on HSE06's orbitals. That is for the whole cell of 64 sites at 500 eV, without the cores' correlation, at the one k-point (½, ½, 0).", "known_error": "It missed 20 measured barriers in covalent semiconductors by 0.11 eV on average (at worst 0.77 too low). Other k-points moved its change by up to 0.05 eV in five hops in Si and Ge.", "barrier_eV": 1.13, "each_run_with_its_scf": ["44.5 minutes on 32 vCPUs, with 32 GiB", "45.2 minutes on 32 vCPUs, with 32 GiB"]}, {"method": "CCSD(T) embedded in RPA+", "program": "dft", "how": "The value in RPA+ on HSE06's orbitals, plus the change when coupled cluster with singles, doubles and perturbative triples replaces it for 64 electrons on and around 1 Br, 1 As and 4 Ga, in the same cell and at the same k-point. It keeps about 8 to 11 virtual natural orbitals for each occupied one, with an MP2 correction for more. The rest of the crystal stays in RPA+.", "known_error": "It missed 20 measured barriers in covalent semiconductors by 0.11 eV on average (at worst 0.73 too low). A larger region or more virtual orbitals moved it by up to 0.03 eV in five simple closed-shell hops.", "barrier_eV": 1.11, "each_run_with_its_scf_and_rpa": ["92.3 minutes on 32 vCPUs, with 42 GiB", "105.3 minutes on 32 vCPUs, with 42 GiB"]}], "warnings_in_those_runs": {"correlation_precision": "With these settings, the correlated method runs partly below double precision."}, "structures": {"about": "r²SCAN's places in the smaller cell, in Å, of the atoms near the change, at the minimum and then at the saddle, where like atoms are paired by nearness. The saddle needn't lie beside the minimum, so the arrows needn't show a single hop, and an atom's periodic image may be nearer to the guest than the place that is shown. A star marks CCSD(T)'s region.", "unit_cell_ang": [[5.667, 0.0, 0.0], [0.0, 5.667, 0.0], [0.0, 0.0, 5.667]], "supercell_ang": [[0.0, -11.334, 0.0], [-11.334, 0.0, 0.0], [0.0, 0.0, -11.334]], "atoms": ["Br* 0.00 0.00 0.00 → 0.28 -0.07 -0.84", "As* -1.65 -0.34 -1.65 → -2.02 0.15 -1.07", "Ga* -2.57 1.69 -2.57 → -2.66 1.75 -2.67", "Ga* -2.72 -1.48 0.32 → -2.73 -1.45 0.53", "Ga* 0.86 2.06 0.86 → 0.75 1.89 0.72", "Ga* 0.32 -1.48 -2.72 → 0.75 -1.64 -2.81", "As 2.03 0.20 2.04 → 1.93 0.14 1.92", "As -3.90 0.10 -3.90 → -3.97 0.16 -3.95", "As 1.75 -2.67 -1.07 → 1.93 -2.84 -1.06"]}, "run_times": ["r²SCAN single point, in the DFT code, 2 runs (65 atoms): 32 s each on 16 vCPUs (AMD EPYC).", "HSE06 single point, in the DFT code, 2 runs (65 atoms): 167 to 188 s each on 16 vCPUs (AMD EPYC).", "RPA+ single point on r²SCAN's orbitals, in the DFT code, 2 runs (65 atoms): 1,922 to 1,963 s each on 32 vCPUs (AMD EPYC).", "RPA+ single point on HSE06's orbitals, in the DFT code, 2 runs (65 atoms): 2,671 to 2,713 s each on 32 vCPUs (AMD EPYC).", "CCSD(T) within RPA+ single point on HSE06's orbitals, in the DFT code, 2 runs (65 atoms): 5,540 to 6,319 s each on 32 vCPUs (AMD EPYC)."]}